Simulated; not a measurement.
{"series": "Adsorption of PCl3 on α-Al₂O₃(0001)", "what_changes": "how the surface is ended", "about": "These values are gathered from the members' own records, and the series may have further members that aren't given here. A pair of members is compared in the methods that have both. The methods disagree on it if two put it in opposite orders, each by more than any stated margin, and it's otherwise too close to tell if one is within that margin. Signs are counted likewise. A percentage is null where the mean size is within the margin. Agreement between methods doesn't show that they're right.", "quantities": [{"quantity": "adsorption energy, in eV", "methods_and_checks": ["Plane-wave PAW DFT, with one adsorbate in a periodic slab's cell. A learned potential proposed the poses, r²SCAN+rVV10 relaxed the best, and the other functionals took its lowest structure, which they relaxed again on metals and left as it was elsewhere, so another form may be lower in them. Each value is for the lowest structure found in which the adsorbate stays whole, counted from the clean slab and the free adsorbate, and is negative for binding. A member that reacted in every start, or in effect in its lowest structure, is missing. Reactions weren't searched for and no barrier was calculated, so a member with no remark on a lower product may be only metastable too. Members can also differ in their cell, as each one's coverage shows, and unlike surfaces in their slab's thickness and in how fully they're ended."], "members": [{"member": "bare α-Al₂O₃(0001)", "note": "0.7 per nm²; P bonded to the surface's Al at 2.50 Å; the search also met a lower product of a reaction, at -4.76 eV in r²SCAN+rVV10; its class is unchecked against measurements", "r²SCAN+rVV10": -0.82, "rev-vdW-DF2": -0.68, "RPBE-D3": -0.75, "HSE06-D3": -1.02, "ωB97M-V": -0.76}, {"member": "fluorinated α-Al₂O₃(0001), with 15.3 bridging F per nm²", "note": "0.7 per nm²; no bond to the surface; its class is unchecked against measurements", "r²SCAN+rVV10": -0.31, "rev-vdW-DF2": -0.27, "RPBE-D3": -0.31, "HSE06-D3": -0.42, "ωB97M-V": -0.33}, {"member": "hydroxylated α-Al₂O₃(0001), with 15.3 bridging OH per nm²", "note": "0.7 per nm²; hydrogen-bonded; the search also met a lower product of a reaction, at -1.07 eV in r²SCAN+rVV10; its class is unchecked against measurements", "r²SCAN+rVV10": -0.57, "rev-vdW-DF2": -0.55, "RPBE-D3": -0.58, "HSE06-D3": -0.69, "ωB97M-V": -0.59}], "agreement": {"margin": 0.05, "all methods": {"on_each_member's_sign": {"agree": 3, "disagree": 0}, "on_each_pair's_order": {"agree": 3, "disagree": 0}}, "rev-vdW-DF2 against r²SCAN+rVV10": {"on_each_member's_sign": {"agree": 3, "disagree": 0}, "on_each_pair's_order": {"agree": 3, "disagree": 0}, "mean_difference": 0.0667, "mean_absolute_difference_as_percent_of_the_mean_size": 11.8, "mean_absolute_difference_in_changes_between_members_as_percent_of_their_mean_size": 23.5}, "RPBE-D3 against r²SCAN+rVV10": {"on_each_member's_sign": {"agree": 3, "disagree": 0}, "on_each_pair's_order": {"agree": 3, "disagree": 0}, "mean_difference": 0.02, "mean_absolute_difference_as_percent_of_the_mean_size": 4.7, "mean_absolute_difference_in_changes_between_members_as_percent_of_their_mean_size": 15.7}, "HSE06-D3 against r²SCAN+rVV10": {"on_each_member's_sign": {"agree": 3, "disagree": 0}, "on_each_pair's_order": {"agree": 3, "disagree": 0}, "mean_difference": -0.143, "mean_absolute_difference_as_percent_of_the_mean_size": 25.3, "mean_absolute_difference_in_changes_between_members_as_percent_of_their_mean_size": 17.6}, "ωB97M-V against r²SCAN+rVV10": {"on_each_member's_sign": {"agree": 3, "disagree": 0}, "on_each_pair's_order": {"agree": 3, "disagree": 0}, "mean_difference": 0.00667, "mean_absolute_difference_as_percent_of_the_mean_size": 5.9, "mean_absolute_difference_in_changes_between_members_as_percent_of_their_mean_size": 15.7}}}]}